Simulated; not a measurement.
{"material": "Pmn2₁ Cu₂CdSiS₄(010) on C2/c GdNbO₄(110)", "family": "junctions of semiconductors and insulators", "design": {"substrate": "GdNbO4", "film": "Cu2CdSiS4", "fit": 1}, "method": "One abrupt interface between two stoichiometric slabs in vacuum, at 0 K, with the film strained to the substrate. Indices are on the axes of each space group's standard setting. Each crystal was relaxed beforehand in r²SCAN+rVV10 in VASP. The learned potential PET-MAD ranked its faces and endings, and with D3 chose the arrangement, and but for magnetic metals and some other magnets set the film's thinning and inner displacements and each slab's far face, which DFT holds as they are. r²SCAN+rVV10 in our DFT code (PAW, 480 eV, dipole correction) relaxed up to 6 Å on each side of the interface, and the same atoms of each slab alone, for up to three pairs of endings. The values are those of the pair with the highest work of separation less the cost of its two cuts, which is the potential's less what the bare slabs gain in DFT. Band edges are those of the unstrained bulk crystals in HSE06, plus any spin–orbit shift from r²SCAN in VASP, lined up by the atoms' potentials in each slab's middle, and followed to the interface along any field there.", "check_against_measurements": {"summary": "The valence offsets were compared with published measurements on 103 pairs, whatever face was measured, and the conduction offsets on 40, many of them derived from measured gaps. They were 0.91 and 0.93 eV off (root mean square). Half of the valence offsets were within 0.38 eV, but 19 missed by over 1 eV, and the worst by 3.9 eV. Sorted afterwards, those with a face that is said to be made neutral by a partly filled plane, or with a warning of a field, did no better than predicting no change, and those with a gap of over 6 eV were about 1.2 eV off. The work and the dipole are unchecked. About a fifth of the library was added after this comparison: most of its magnets, ordered alloys and semimetals, every crystal of over 24 atoms, and those with Pr, Nd or a noble gas.", "properties": {"valence offset": {"bar": "missed, with a mean error in a change of 0.92 eV, against a bar of 0.35 and 1.76 for predicting no change", "least_change_taken_as_resolved": "0.95 eV"}, "conduction offset": {"bar": "missed, with a mean error in a change of 0.70 eV, against a bar of 0.35 and 1.42 for predicting no change", "least_change_taken_as_resolved": "0.95 eV"}}}, "known_limit": "Where our DFT code holds a lanthanide's 4f shell in the core, it uses pslibrary's PAW files with an added f projector. That projector was set by agreement with VASP, so a repeat in VASP isn't wholly independent.", "warnings": ["The 4f electrons of Gd are held in the core, as for a trivalent atom, by pslibrary's PAW files with an added f projector that was set by agreement with VASP.", "Nothing tests how far the two crystals would react in time, or whether this interface could be grown. Other faces, endings or oxygen contents can give very different values."], "caution": "Some of these results are doubtful; see the notes after them.", "substrate": {"formula": "GdNbO4", "space_group": "C2/c", "lattice_lengths_A": [7.089, 11.015, 5.095], "face": "(110)", "cells_in_the_ending": 1, "outer_planes_before_relaxing": "GdO, O at 0.5 Å, O at 0.8 Å, NbO at 1.4 Å", "on_the_relaxed_bare_face": "each element's outermost atom lies at a depth of 0.0 Å for O, 0.4 Å for Gd and 1.3 Å for Nb", "hse06_gap_eV": 5.19, "r2scan_rvv10_gap_without_spin_orbit_coupling_eV": 4.12, "spin_orbit_coupling_included": true, "bare_ionisation_energy_eV": 6.19, "bare_electron_affinity_eV": 1.0}, "film": {"formula": "Cu2CdSiS4", "space_group": "Pmn2_1", "lattice_lengths_A": [7.579, 6.415, 6.223], "face": "(010)", "cells_in_the_ending": 1, "outer_planes_before_relaxing": "Cu₂S₂, SiS at 0.9 Å, CdS at 1.2 Å", "on_the_relaxed_bare_face": "each element's outermost atom lies at a depth of 0.0 Å for S, 0.8 Å for Cu, 1.1 Å for Si and 1.3 Å for Cd", "note": "The lattice lengths are the unstrained crystal's, and the bare levels the strained film's.", "hse06_gap_eV": 2.36, "r2scan_rvv10_gap_without_spin_orbit_coupling_eV": 1.44, "spin_orbit_coupling_included": true, "bare_ionisation_energy_eV": 5.95, "bare_electron_affinity_eV": 3.6}, "fit": "2 cells of Cu₂CdSiS₄(010) on 3 of GdNbO₄(110), with [10-1] along [1-1-2], in 93.4 Å² and 272 atoms; the film is strained by +1.6% and −2.5% in the plane and +0.5% along its normal", "values": {"valence_offset_eV": 1.83, "conduction_offset_eV": -1.0, "work_of_separation_J_per_m2": 0.67, "shortest_distance_across_A": 1.99, "interface_dipole_eV": 1.6, "alignment": "straddling (type I), with the lower conduction edge in Cu₂CdSiS₄ and the higher valence edge in Cu₂CdSiS₄"}, "standard_errors": {}, "definitions": {"valence_offset_eV": "The film's valence edge less the substrate's.", "conduction_offset_eV": "The film's conduction edge less the substrate's.", "work_of_separation_J_per_m2": "The energy to part the interface into two relaxed slabs, with the film still strained.", "shortest_distance_across_A": "The shortest distance between an atom of the substrate and one of the film.", "interface_dipole_eV": "How far joining raises the film's levels against the substrate's, from where a common vacuum level puts them."}, "search": ["the learned potential PET-MAD, with D3's dispersion, relaxed 32 placings, and has a work of separation of 0.72 J/m² for this one", "GdNbO₄ ends, before relaxing and in one cell of its face, in GdO, O at 0.5 Å, O at 0.8 Å, NbO at 1.4 Å", "Cu₂CdSiS₄ ends, before relaxing and in one cell of its face, in Cu₂S₂, SiS at 0.9 Å, CdS at 1.2 Å", "the potential has no spin, and was given Y in place of Gd"], "other_endings": [], "bonding": "shortest distance across 1.99 Å (Cu–O, the film's atom first); contacts within 1.17 times their covalent radii and 0.7 Å of both atoms' shortest: Cu–O 4.3 per nm² at 1.99–2.16 Å, S–Gd 4.3 per nm² at 2.85–3.36 Å, Cd–Gd 1.1 per nm² at 3.65 Å", "structure": {"cell_A": [[-7.444, 6.114, 0.0], [-7.841, -6.114, 0.0], [0.0, 0.0, 57.6]], "symbols": "Gd O O O Nb O O Nb O O O Gd Gd O O O Nb O O Nb O O O Gd Gd O O O Nb O O Nb O O O Gd Gd O O O Nb O O Nb O O O Gd Gd O O O Nb O O Nb O O O Gd Gd O O O Nb O O Nb O O O Gd Gd O O O Nb O O Nb O O O Gd Gd O O O Nb O O Nb O O O Gd Gd O O O Nb O O Nb O O O Gd Gd O O O Nb O O Nb O O O Gd Gd O O O Nb O O Nb O O O Gd Gd O O O Nb O O Nb O O O Gd S S Cu Cu S Si Cd S S Cd Si S Cu Cu S S S S Cu Cu S Si Cd S S Cd Si S Cu Cu S S S S Cu Cu S Si Cd S S Cd Si S Cu Cu S S S S Cu Cu S Si Cd S S Cd Si S Cu Cu S S S S Cu Cu S Si Cd S S Cd Si S Cu Cu S S S S Cu Cu S Si Cd S S Cd Si S Cu Cu S S S S Cu Cu S Si Cd S S Cd Si S Cu Cu S S S S Cu Cu S Si Cd S S Cd Si S Cu Cu S S", "substrate_atoms": 144, "positions_from_the_learned_potential_A": [[-2.55, -1.77, 7.35], [-6.2, -0.03, 6.88], [-9.17, 2.26, 7.46], [-6.54, 2.84, 7.79], [-10.33, 0.91, 8.13], [-3.88, -0.42, 8.46], [-8.88, 4.39, 9.13], [-7.68, 2.93, 9.3], [-6.34, 1.06, 9.72], [-8.84, 1.69, 10.18], [-6.49, 3.66, 10.53], [-2.84, -0.45, 10.58], [-10.45, 2.08, 11.78], [-9.15, 4.05, 11.81], [-4.42, -0.1, 12.21], [-6.97, 0.53, 12.52], [-7.92, 4.71, 13.02], [-6.73, 3.31, 13.29], [-9.31, 2.1, 13.78], [-8.12, 0.71, 14.04], [-1.63, -1.23, 14.55], [-4.18, -0.6, 14.86], [-6.93, 1.37, 15.3], [-10.67, 3.33, 15.31], [-0.68, -0.22, 16.54], [-9.51, 1.74, 16.55], [-7.17, 3.71, 16.99], [-9.72, 4.34, 17.3], [-8.32, 2.4, 17.81], [-7.13, 1.01, 18.07], [-4.62, -0.2, 18.57], [-3.42, -1.6, 18.83], [-9.47, 2.58, 19.33], [-6.92, 3.21, 19.64], [-2.21, -0.94, 20.06], [-5.98, 1.02, 20.06], [-8.51, 3.56, 21.27], [-4.84, -0.56, 21.32], [-7.61, 1.39, 21.64], [-10.1, 2.07, 22.1], [-8.76, 0.15, 22.53], [-2.48, -1.34, 22.76], [-7.43, 3.5, 23.39], [-6.13, 2.14, 23.67], [-10.04, 0.29, 23.95], [-7.36, 0.81, 24.26], [-10.13, 2.98, 25.03], [-8.75, 4.85, 24.57], [-12.74, -1.77, 7.35], [-1.1, -0.03, 6.88], [-4.07, 2.26, 7.46], [-9.29, -3.28, 7.79], [-5.23, 0.91, 8.13], [-14.07, -0.42, 8.46], [-11.63, -1.72, 9.13], [-10.42, -3.18, 9.3], [-9.09, -5.06, 9.72], [-3.75, 1.69, 10.18], [-9.24, -2.45, 10.53], [-13.03, -0.45, 10.58], [-5.36, 2.08, 11.78], [-11.9, -2.06, 11.81], [-14.61, -0.1, 12.21], [-1.88, 0.53, 12.52], [-10.67, -1.41, 13.02], [-9.47, -2.8, 13.29], [-4.22, 2.1, 13.78], [-3.03, 0.71, 14.04], [-11.82, -1.23, 14.55], [-14.37, -0.6, 14.86], [-1.83, 1.37, 15.3], [-5.57, 3.33, 15.31], [-10.87, -0.22, 16.54], [-4.42, 1.74, 16.55], [-9.92, -2.41, 16.99], [-12.46, -1.77, 17.3], [-3.22, 2.4, 17.81], [-2.03, 1.01, 18.07], [-14.81, -0.2, 18.57], [-5.77, 4.52, 18.83], [-4.38, 2.58, 19.33], [-9.67, -2.9, 19.64], [-12.41, -0.94, 20.07], [-8.73, -5.09, 20.05], [-11.26, -2.53, 21.28], [-7.2, 5.53, 21.3], [-2.48, 1.44, 21.7], [-5.02, 2.06, 22.1], [-3.64, 0.14, 22.55], [-12.65, -1.3, 22.8], [-10.22, -2.56, 23.45], [-8.93, -3.94, 23.57], [-4.86, 0.27, 24.0], [-2.21, 0.83, 24.25], [-5.13, 2.96, 25.03], [-11.57, -1.22, 24.64], [-7.65, -1.77, 7.35], [-11.29, -0.03, 6.88], [-6.82, -3.85, 7.46], [-11.63, 2.84, 7.79], [-7.98, -5.2, 8.13], [-8.98, -0.42, 8.46], [-6.53, -1.72, 9.13], [-5.33, -3.18, 9.3], [-11.43, 1.06, 9.72], [-6.49, -4.42, 10.18], [-4.14, -2.45, 10.53], [-7.94, -0.45, 10.58], [-8.11, -4.03, 11.78], [-6.8, -2.06, 11.81], [-9.52, -0.1, 12.21], [-12.06, 0.53, 12.52], [-5.57, -1.41, 13.02], [-4.38, -2.8, 13.29], [-6.97, -4.01, 13.78], [-13.22, 0.71, 14.04], [-6.72, -1.23, 14.55], [-9.27, -0.6, 14.86], [-12.02, 1.37, 15.3], [-8.32, -2.78, 15.31], [-5.77, -0.22, 16.54], [-7.16, -4.38, 16.55], [-4.82, -2.41, 16.99], [-7.37, -1.77, 17.3], [-5.97, -3.71, 17.81], [-12.22, 1.01, 18.07], [-9.71, -0.2, 18.57], [-8.52, -1.6, 18.83], [-7.12, -3.54, 19.33], [-4.57, -2.9, 19.64], [-7.28, -0.95, 20.04], [-11.07, 1.03, 20.06], [-6.15, -2.55, 21.27], [-9.95, -0.57, 21.29], [-12.66, 1.41, 21.71], [-7.76, -4.1, 22.04], [-13.85, 0.14, 22.51], [-7.61, -1.34, 22.72], [-5.06, -2.59, 23.42], [-11.18, 2.18, 23.7], [-7.55, -5.88, 24.01], [-12.44, 0.93, 24.43], [-7.74, -3.21, 24.82], [-6.44, -1.25, 24.54], [-9.75, -3.31, 50.72], [-5.52, -3.25, 50.69], [-9.45, -1.27, 49.93], [-5.57, -1.18, 49.92], [-11.31, -0.03, 49.91], [-3.62, 2.11, 49.67], [-7.63, -3.91, 49.46], [-7.53, -0.37, 49.26], [-3.6, 2.61, 47.55], [-11.32, -0.96, 47.49], [-7.53, -0.97, 47.2], [-7.61, -3.09, 47.05], [-9.38, 2.1, 46.36], [-5.46, 2.06, 46.37], [-9.24, -0.17, 46.2], [-5.78, -0.2, 46.23], [-9.73, -3.26, 44.19], [-5.49, -3.25, 44.21], [-9.39, -1.01, 44.07], [-5.63, -0.98, 44.09], [-11.33, -0.04, 43.35], [-3.61, 2.08, 43.17], [-7.6, -4.01, 42.99], [-7.52, -0.43, 42.89], [-3.6, 2.62, 41.09], [-11.31, -0.96, 41.0], [-7.53, -0.98, 40.82], [-7.61, -3.1, 40.64], [-9.35, 2.08, 39.9], [-5.47, 2.06, 39.91], [-9.22, -0.19, 39.78], [-5.8, -0.2, 39.8], [-9.73, -3.26, 37.74], [-5.49, -3.25, 37.76], [-9.39, -1.01, 37.63], [-5.63, -0.98, 37.64], [-11.33, -0.04, 36.9], [-3.61, 2.08, 36.72], [-7.6, -4.01, 36.55], [-7.52, -0.43, 36.45], [-3.6, 2.62, 34.65], [-11.31, -0.96, 34.55], [-7.53, -0.98, 34.38], [-7.61, -3.1, 34.19], [-9.35, 2.08, 33.46], [-5.47, 2.06, 33.47], [-9.22, -0.19, 33.33], [-5.8, -0.2, 33.36], [-9.72, -3.31, 31.27], [-5.47, -3.23, 31.33], [-9.39, -1.07, 31.22], [-5.66, -0.96, 31.19], [-11.32, -0.03, 30.6], [-3.62, 2.07, 30.25], [-7.54, -4.07, 30.13], [-7.57, -0.42, 30.06], [-3.64, 2.7, 28.18], [-11.3, -0.83, 28.26], [-7.59, -0.99, 28.0], [-7.43, -3.1, 27.79], [-9.44, 2.05, 26.76], [-5.48, 2.13, 26.87], [-9.24, -0.26, 26.84], [-5.83, -0.16, 27.07], [-9.55, 2.8, 50.72], [-5.32, 2.86, 50.69], [-1.81, -1.27, 49.93], [-13.21, -1.18, 49.92], [-3.67, -0.03, 49.91], [-11.26, 2.11, 49.67], [-7.43, 2.2, 49.46], [-7.33, 5.75, 49.26], [-11.24, 2.61, 47.55], [-3.68, -0.96, 47.49], [-7.33, 5.15, 47.2], [-7.41, 3.02, 47.05], [-9.58, -4.02, 46.36], [-5.66, -4.06, 46.37], [-1.6, -0.17, 46.2], [-13.43, -0.2, 46.23], [-9.53, 2.85, 44.19], [-5.3, 2.87, 44.21], [-1.75, -1.01, 44.07], [-13.27, -0.98, 44.09], [-3.68, -0.04, 43.35], [-11.25, 2.08, 43.17], [-7.4, 2.1, 42.99], [-7.32, 5.68, 42.89], [-11.24, 2.62, 41.09], [-3.67, -0.96, 41.0], [-7.33, 5.14, 40.82], [-7.41, 3.01, 40.64], [-9.55, -4.04, 39.9], [-5.67, -4.06, 39.91], [-1.57, -0.19, 39.78], [-13.45, -0.2, 39.8], [-9.53, 2.85, 37.74], [-5.3, 2.87, 37.76], [-1.75, -1.01, 37.63], [-13.27, -0.98, 37.64], [-3.68, -0.04, 36.9], [-11.25, 2.08, 36.72], [-7.4, 2.1, 36.55], [-7.32, 5.68, 36.45], [-11.24, 2.62, 34.65], [-3.67, -0.96, 34.55], [-7.33, 5.14, 34.38], [-7.41, 3.01, 34.19], [-9.55, -4.04, 33.46], [-5.67, -4.06, 33.47], [-1.57, -0.19, 33.33], [-13.45, -0.2, 33.36], [-9.51, 2.85, 31.3], [-5.32, 2.83, 31.29], [-1.76, -1.01, 31.19], [-13.25, -1.02, 31.24], [-3.69, -0.05, 30.46], [-11.23, 2.09, 30.27], [-7.44, 2.12, 30.01], [-7.29, 5.6, 30.07], [-11.28, 2.48, 28.2], [-3.76, -1.15, 28.19], [-7.32, 5.06, 28.0], [-7.49, 2.97, 27.6], [-9.41, -4.07, 27.66], [-6.65, -4.61, 25.75], [-1.61, -0.15, 27.14], [-13.46, -0.27, 26.95]], "relaxed_positions_A": [[-2.55, -1.77, 7.35], [-6.2, -0.03, 6.88], [-9.17, 2.26, 7.46], [-6.54, 2.84, 7.79], [-10.33, 0.91, 8.13], [-3.88, -0.42, 8.46], [-8.88, 4.39, 9.13], [-7.68, 2.93, 9.3], [-6.34, 1.06, 9.72], [-8.84, 1.69, 10.18], [-6.49, 3.66, 10.53], [-2.84, -0.45, 10.58], [-10.45, 2.08, 11.78], [-9.15, 4.05, 11.81], [-4.42, -0.1, 12.21], [-6.97, 0.53, 12.52], [-7.92, 4.71, 13.02], [-6.73, 3.31, 13.29], [-9.31, 2.1, 13.78], [-8.12, 0.71, 14.04], [-1.63, -1.23, 14.55], [-4.18, -0.6, 14.86], [-6.93, 1.37, 15.3], [-10.67, 3.33, 15.31], [-0.68, -0.22, 16.54], [-9.51, 1.74, 16.55], [-7.17, 3.71, 16.99], [-9.72, 4.34, 17.3], [-8.32, 2.4, 17.81], [-7.13, 1.01, 18.07], [-4.62, -0.2, 18.57], [-3.42, -1.6, 18.83], [-9.47, 2.58, 19.33], [-6.92, 3.21, 19.64], [-2.23, -0.94, 20.07], [-5.98, 1.02, 20.1], [-8.51, 3.56, 21.32], [-4.83, -0.58, 21.35], [-7.63, 1.39, 21.68], [-10.12, 2.06, 22.14], [-8.76, 0.15, 22.59], [-2.5, -1.36, 22.82], [-7.42, 3.49, 23.45], [-6.14, 2.11, 23.72], [-10.06, 0.28, 23.99], [-7.4, 0.8, 24.29], [-10.17, 2.94, 25.1], [-8.76, 4.82, 24.67], [-12.74, -1.77, 7.35], [-1.1, -0.03, 6.88], [-4.07, 2.26, 7.46], [-9.29, -3.28, 7.79], [-5.23, 0.91, 8.13], [-14.07, -0.42, 8.46], [-11.63, -1.72, 9.13], [-10.42, -3.18, 9.3], [-9.09, -5.06, 9.72], [-3.75, 1.69, 10.18], [-9.24, -2.45, 10.53], [-13.03, -0.45, 10.58], [-5.36, 2.08, 11.78], [-11.9, -2.06, 11.81], [-14.61, -0.1, 12.21], [-1.88, 0.53, 12.52], [-10.67, -1.41, 13.02], [-9.47, -2.8, 13.29], [-4.22, 2.1, 13.78], [-3.03, 0.71, 14.04], [-11.82, -1.23, 14.55], [-14.37, -0.6, 14.86], [-1.83, 1.37, 15.3], [-5.57, 3.33, 15.31], [-10.87, -0.22, 16.54], [-4.42, 1.74, 16.55], [-9.92, -2.41, 16.99], [-12.46, -1.77, 17.3], [-3.22, 2.4, 17.81], [-2.03, 1.01, 18.07], [-14.81, -0.2, 18.57], [-5.77, 4.52, 18.83], [-4.38, 2.58, 19.33], [-9.67, -2.9, 19.64], [-12.43, -0.94, 20.08], [-8.73, -5.09, 20.08], [-11.27, -2.53, 21.33], [-7.18, 5.51, 21.32], [-2.49, 1.42, 21.75], [-5.03, 2.05, 22.14], [-3.66, 0.13, 22.61], [-12.66, -1.31, 22.85], [-10.22, -2.58, 23.51], [-8.96, -3.98, 23.61], [-4.89, 0.25, 24.04], [-2.26, 0.8, 24.3], [-5.16, 2.93, 25.08], [-11.59, -1.24, 24.74], [-7.65, -1.77, 7.35], [-11.29, -0.03, 6.88], [-6.82, -3.85, 7.46], [-11.63, 2.84, 7.79], [-7.98, -5.2, 8.13], [-8.98, -0.42, 8.46], [-6.53, -1.72, 9.13], [-5.33, -3.18, 9.3], [-11.43, 1.06, 9.72], [-6.49, -4.42, 10.18], [-4.14, -2.45, 10.53], [-7.94, -0.45, 10.58], [-8.11, -4.03, 11.78], [-6.8, -2.06, 11.81], [-9.52, -0.1, 12.21], [-12.06, 0.53, 12.52], [-5.57, -1.41, 13.02], [-4.38, -2.8, 13.29], [-6.97, -4.01, 13.78], [-13.22, 0.71, 14.04], [-6.72, -1.23, 14.55], [-9.27, -0.6, 14.86], [-12.02, 1.37, 15.3], [-8.32, -2.78, 15.31], [-5.77, -0.22, 16.54], [-7.16, -4.38, 16.55], [-4.82, -2.41, 16.99], [-7.37, -1.77, 17.3], [-5.97, -3.71, 17.81], [-12.22, 1.01, 18.07], [-9.71, -0.2, 18.57], [-8.52, -1.6, 18.83], [-7.12, -3.54, 19.33], [-4.57, -2.9, 19.64], [-7.3, -0.95, 20.05], [-11.07, 1.03, 20.1], [-6.16, -2.55, 21.32], [-9.94, -0.58, 21.33], [-12.68, 1.4, 21.74], [-7.77, -4.11, 22.08], [-13.85, 0.13, 22.55], [-7.64, -1.36, 22.77], [-5.07, -2.59, 23.48], [-11.2, 2.16, 23.74], [-7.59, -5.89, 24.03], [-12.48, 0.91, 24.43], [-7.79, -3.26, 24.88], [-6.48, -1.29, 24.66], [-9.75, -3.27, 50.81], [-5.52, -3.21, 50.79], [-9.45, -1.22, 50.03], [-5.57, -1.13, 50.01], [-11.31, 0.01, 50.01], [-3.62, 2.15, 49.76], [-7.63, -3.86, 49.55], [-7.53, -0.32, 49.35], [-3.6, 2.66, 47.65], [-11.32, -0.92, 47.58], [-7.53, -0.92, 47.3], [-7.61, -3.05, 47.14], [-9.38, 2.14, 46.45], [-5.46, 2.1, 46.46], [-9.24, -0.13, 46.3], [-5.78, -0.15, 46.32], [-9.73, -3.22, 44.28], [-5.49, -3.2, 44.3], [-9.39, -0.96, 44.17], [-5.63, -0.93, 44.18], [-11.33, 0.0, 43.45], [-3.61, 2.13, 43.26], [-7.6, -3.97, 43.09], [-7.52, -0.39, 42.99], [-3.6, 2.67, 41.19], [-11.31, -0.92, 41.09], [-7.53, -0.93, 40.92], [-7.61, -3.05, 40.73], [-9.35, 2.12, 40.0], [-5.47, 2.1, 40.01], [-9.22, -0.15, 39.87], [-5.8, -0.16, 39.9], [-9.73, -3.22, 37.84], [-5.49, -3.2, 37.86], [-9.39, -0.96, 37.72], [-5.63, -0.93, 37.73], [-11.33, 0.0, 37.0], [-3.61, 2.13, 36.81], [-7.6, -3.97, 36.64], [-7.52, -0.39, 36.54], [-3.6, 2.67, 34.74], [-11.31, -0.92, 34.65], [-7.53, -0.93, 34.47], [-7.61, -3.05, 34.29], [-9.35, 2.12, 33.55], [-5.47, 2.1, 33.56], [-9.22, -0.15, 33.43], [-5.8, -0.16, 33.45], [-9.71, -3.26, 31.36], [-5.48, -3.18, 31.42], [-9.4, -1.02, 31.3], [-5.65, -0.92, 31.28], [-11.32, 0.02, 30.68], [-3.62, 2.13, 30.33], [-7.54, -4.02, 30.18], [-7.57, -0.35, 30.15], [-3.63, 2.76, 28.26], [-11.29, -0.77, 28.35], [-7.58, -0.92, 28.1], [-7.4, -3.03, 27.85], [-9.44, 2.08, 26.86], [-5.46, 2.19, 26.98], [-9.24, -0.22, 26.91], [-5.83, -0.08, 27.15], [-9.55, 2.85, 50.81], [-5.32, 2.91, 50.79], [-1.81, -1.22, 50.03], [-13.21, -1.13, 50.01], [-3.67, 0.01, 50.01], [-11.26, 2.15, 49.76], [-7.43, 2.25, 49.55], [-7.33, 5.79, 49.35], [-11.24, 2.66, 47.65], [-3.68, -0.92, 47.58], [-7.33, 5.19, 47.3], [-7.41, 3.07, 47.14], [-9.58, -3.97, 46.45], [-5.66, -4.01, 46.46], [-1.6, -0.13, 46.3], [-13.43, -0.15, 46.32], [-9.53, 2.9, 44.28], [-5.3, 2.91, 44.3], [-1.75, -0.96, 44.17], [-13.27, -0.93, 44.18], [-3.68, 0.0, 43.45], [-11.25, 2.13, 43.26], [-7.4, 2.15, 43.09], [-7.32, 5.73, 42.99], [-11.24, 2.67, 41.19], [-3.67, -0.92, 41.09], [-7.33, 5.18, 40.92], [-7.41, 3.06, 40.73], [-9.55, -3.99, 40.0], [-5.67, -4.01, 40.01], [-1.57, -0.15, 39.87], [-13.45, -0.16, 39.9], [-9.53, 2.9, 37.84], [-5.3, 2.91, 37.86], [-1.75, -0.96, 37.72], [-13.27, -0.93, 37.73], [-3.68, 0.0, 37.0], [-11.25, 2.13, 36.81], [-7.4, 2.15, 36.64], [-7.32, 5.73, 36.54], [-11.24, 2.67, 34.74], [-3.67, -0.92, 34.65], [-7.33, 5.18, 34.47], [-7.41, 3.06, 34.29], [-9.55, -3.99, 33.55], [-5.67, -4.01, 33.56], [-1.57, -0.15, 33.43], [-13.45, -0.16, 33.45], [-9.51, 2.9, 31.39], [-5.32, 2.88, 31.37], [-1.77, -0.96, 31.28], [-13.25, -0.97, 31.32], [-3.69, 0.01, 30.54], [-11.23, 2.15, 30.36], [-7.44, 2.17, 30.09], [-7.3, 5.66, 30.16], [-11.27, 2.55, 28.29], [-3.76, -1.08, 28.26], [-7.32, 5.13, 28.08], [-7.5, 3.04, 27.67], [-9.39, -3.98, 27.7], [-6.65, -4.64, 25.75], [-1.61, -0.07, 27.22], [-13.47, -0.22, 27.04]], "largest_force_eV_per_A": 0.075}, "notes_on_the_results": {"warnings": ["The joined cell has rearranged, moving an atom of Cu in Cu₂CdSiS₄ by 1.8 Å, and another search could end elsewhere."]}, "run_times": ["structure search with the learned potential PET-MAD and D3 (272 atoms): 434 s on 16 vCPUs (AMD EPYC).", "r²SCAN+rVV10 potentials and edges of a bulk crystal in our DFT code (12 atoms): 18 s on 16 vCPUs (AMD EPYC).", "HSE06 band edges of a bulk crystal in our DFT code (12 atoms): 48 s on 16 vCPUs (AMD EPYC).", "r²SCAN+rVV10 potentials and edges of a bulk crystal in our DFT code (16 atoms): 8 s on 16 vCPUs (AMD EPYC).", "HSE06 band edges of a bulk crystal in our DFT code (16 atoms): 22 s on 16 vCPUs (AMD EPYC).", "r²SCAN+rVV10 relaxation of a slab in our DFT code, 3 runs (144 to 272 atoms): 559 to 27,198 s each on 16 vCPUs (Intel Xeon).", "r²SCAN+rVV10 single point of a slab in our DFT code, 2 runs (144 to 272 atoms): 359 to 2,333 s each on 16 vCPUs (Intel Xeon).", "r²SCAN+rVV10 relaxation of a slab in our DFT code (128 atoms): 150 s on 16 vCPUs (Intel Xeon).", "r²SCAN+rVV10 single point of a slab in our DFT code (128 atoms): 54 s on 16 vCPUs (Intel Xeon)."]}